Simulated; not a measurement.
{"reaction": "Ni(tmeda)Cl2 + CH3 → Ni(CH3N(CH2)CH2CH2N(CH3)CH3)Cl2 + CH4", "what": "Abstraction in the gas: CH3 takes H from C.", "abbreviations": {"tmeda": "tetramethylethylenediamine, C6H16N2"}, "about": "One reaction of two uncharged molecules in the gas. The first is a precursor for atomic layer or chemical vapour deposition, a fragment of one or the product of its earlier exchanges, and the other a co-reactant, etchant, by-product or radical that it may meet. Such reactions run where doses overlap, and are only analogues of those on a surface. The reaction was listed by rule, so the same pair may react faster in another way, and its molecules may never have been made. Each is taken as a monomer, though some, such as BH3 and many of Al's, dimerise. Formulas show which atoms are joined, and no multiple bonds.", "method": {"program": "PySCF 2.15.1, in Gaussian basis sets with density fitting. Elements beyond Kr have scalar-relativistic core potentials, and lighter ones no relativity.", "search": "The learned potential OrbMol-v2 searched each molecule's shapes, conformers and spins. It sought the path from random guesses with the bonds half made, and by drawing the free molecules together, and followed each saddle down on both sides. Isomers of one complex are taken to interconvert freely.", "structures": "The lowest few forms of each molecule and the lowest path's saddles were relaxed in ωB97X-D3(BJ), in def2-TZVP with def2-SVP on C and H. So were that path's intermediates, and the reactants' complex and the deepest one where the potential binds them by over 34 kJ/mol, in one whole spin. That functional also gave the harmonic vibrations (by finite differences), the dipoles, the Mayer bond orders and the Hirshfeld charges, whose free atoms are spherical, spin-restricted Hartree–Fock ones.", "energies": "Single points on those structures in def2-TZVPD, with no counterpoise correction. ωB97M-V is the main method, and each molecule has the spin that is lowest in it. Open shells are unrestricted, and so is a singlet saddle, pair's complex or molecule with a partly filled d shell, where ωB97X-D3(BJ) finds that lower. Those states were tested for stability only in that functional, from which the others start. The d⁰ molecules of Cr, Ru and Os were tested too, unless a doubt says otherwise, but are taken as open shells only where all four functionals prefer that by 8 kJ/mol or more, since exact exchange favours it. Other singlet molecules are restricted and untested. r²SCAN has no exact exchange, and usually puts barriers too low. Spin–orbit coupling is left out, but for the levels of free O, OH and halogen atoms, which are from separate first-order PBE0 runs in our DFT code.", "thermal_terms": "Ideal gases at 1 bar, of rigid rotors with unscaled harmonic vibrations, each in one conformer. The entropy of modes under about 100 cm⁻¹ is damped by Grimme's formula. All the methods share these terms.", "rates": "Transition-state theory from the free reactants over each saddle, with Eckart's tunnelling. That is in series with their meeting, as hard spheres 5 Å across, and with the products' parting, by detailed balance with such a meeting (or for a single product, with its falling apart at kT/h). They're forward rates, in the limit of high pressure, with any complex in a steady state. An error of 10 kJ/mol changes one eightfold at 300 °C. The shared entropies' error can be tenfold too, and isn't in the spread."}, "known_errors": ["Against measurements on small molecules, ωB97M-V missed three of our five marks. Its reaction enthalpies are off by 7 kJ/mol on average (8%) in 27 cases with no transition metal, which passed, and by 20 (24%) in 14 with one, which missed. Its 16 rates of abstraction are off threefold on average, which passed. Its 12 other rates are off twentyfold, and their changes between like cases by 106%, which missed. The worst are its only two of transition metals: Ti(NMe2)4 with NH3 is ten million times too slow, for no known reason, and Fe(CO)4 with H2, which changes spin, 20,000 times too fast. Its 20 activation energies are off by 7 kJ/mol (42%), which missed. In that order CCSD(T), which lacks that Ti case, is off by 6%, 16%, elevenfold, eightfold and 21%. Four more cases have no calculated rate. Nearly all the rates are of silanes and germanes, and none is of Mo, W, Ru, Rh or Ir, nor of an exchange between centres, a silylation, an addition to an oxo or a transfer of O.", "In 47 random cases with a rate, most of them small, a separate search from other random starts gave one over ten times higher in 1 (2%), by 300,000 times, and over ten times lower in 2.", "DFT refines only the potential's lowest saddle for a stage, unless that fails. "], "molecules": {"Ni(tmeda)Cl2": {"spin": "triplet", "reacting_bonds": ["C–H 1.10 Å, order 0.94"], "charges_e": ["Ni +0.28", "C -0.06"], "dipole_D": 8.09, "symmetry_number": 2}, "CH3": {"spin": "doublet", "dipole_D": 0.0, "symmetry_number": 6}, "Ni(CH3N(CH2)CH2CH2N(CH3)CH3)Cl2": {"spin": "doublet", "charges_e": ["Ni +0.20"], "dipole_D": 8.56, "symmetry_number": 1}, "CH4": {"spin": "singlet", "reacting_bonds": ["C–H 1.10 Å, order 1.00"], "dipole_D": 0.0, "symmetry_number": 12}}, "reaction_enthalpy_at_298_K_kJ_mol": {"ωB97M-V": -83.5, "PW6B95-D3(BJ)": -104.3, "PBE0-D3(BJ)": -94.9, "r²SCAN-D4": -112.2, "range": "28.7 kJ/mol, 29% of their mean size", "signs": "agree"}, "of_which_zero_point_kJ_mol": 6.8, "reaction_entropy_at_298_K_J_mol_K": -8.7, "ωB97M-V_reaction_free_energy_at_1_bar_kJ_mol": {"100 °C": -80.1, "200 °C": -78.9, "300 °C": -77.5, "400 °C": -75.9}, "paths": [{"whole_spin": "doublet", "tries": 208, "path": "The lowest found. A lower one may exist.", "stages": [{"saddle_between": "the reactants' complex and the products' complex, by descents on the potential, whose saddle is like this one", "imaginary_mode_cm-1": "1520i", "enthalpy_over_the_free_reactants_at_298_K_kJ_mol": {"ωB97M-V": 111.9, "PW6B95-D3(BJ)": 91.0, "PBE0-D3(BJ)": 88.3, "r²SCAN-D4": 54.8, "range": "57.1 kJ/mol, 66% of their mean size", "signs": "agree"}, "of_which_zero_point_kJ_mol": 5.1, "entropy_at_298_K_J_mol_K": -163.0, "parting": ["C–H 1.35 Å, order 0.44"], "forming": ["C–H 1.51 Å, order 0.31"], "other_bonds_between_the_two": ["Ni–C 2.10 Å, order 0.61"], "charge_on_the_first_reactants_atoms_e": -0.06, "spin_on_them": 1.24, "structure_Å": "Ni 0.00 0.00 0.00; C 2.45 -2.58 -0.99; H 2.66 -2.15 0.01; H 2.70 -3.65 -0.99; H 3.09 -2.08 -1.73; N 1.06 -2.41 -1.36; C 0.66 -1.19 -1.87; H -0.38 -1.13 -2.19; H 1.33 -0.83 -2.68; H 1.01 -0.05 -1.24; C 0.07 -3.27 -0.73; H 0.53 -4.26 -0.60; H -0.77 -3.40 -1.43; C -0.46 -2.83 0.64; H 0.38 -2.68 1.33; H -1.09 -3.65 1.03; N -1.25 -1.59 0.62; C -1.65 -1.23 1.99; H -2.18 -0.27 1.97; H -0.76 -1.15 2.62; H -2.33 -2.01 2.40; C -2.47 -1.75 -0.19; H -3.09 -0.85 -0.09; H -2.23 -1.86 -1.26; H -3.03 -2.64 0.14; Cl -1.69 1.28 -0.77; Cl 1.54 -0.39 1.62; C 1.37 1.36 -0.83; H 2.43 1.09 -0.78; H 1.05 1.78 -1.80; H 1.09 2.03 -0.01"}], "lowest_complexes_found": [{"what": "the reactants' complex", "enthalpy_over_the_free_reactants_at_298_K_kJ_mol": {"ωB97M-V": -54.2, "PW6B95-D3(BJ)": -63.1, "PBE0-D3(BJ)": -53.4, "r²SCAN-D4": -80.0, "range": "26.6 kJ/mol, 42% of their mean size", "signs": "agree"}, "entropy_at_298_K_J_mol_K": -169.2, "parting": ["C–H 1.10 Å, order 0.95"], "forming": ["C–H 2.82 Å, order 0.00"], "other_bonds_between_the_two": ["Ni–C 1.98 Å, order 0.87"], "charge_on_the_first_reactants_atoms_e": 0.0, "spin_on_them": 1.29}]}], "rates": {"°C": [100, 200, 300, 400], "log10_rate_constant_cm3_per_molecule_and_s": {"ωB97M-V": [-29.7, -26.6, -24.5, -22.9], "PW6B95-D3(BJ)": [-26.8, -24.3, -22.6, -21.3], "PBE0-D3(BJ)": [-26.4, -24.0, -22.3, -21.1], "r²SCAN-D4": [-21.8, -20.3, -19.3, -18.5], "range": [7.9, 6.3, 5.2, 4.4]}, "ωB97M-V_log10_chance_per_collision": [-20.5, -17.4, -15.3, -13.8], "ωB97M-V_limited_at_300_°C_by": "a saddle", "ωB97M-V_tunnelling_factor_at_the_highest_saddle": [7.4, 2.9, 2.0, 1.6]}, "doubts": ["Some of these results are doubtful; see the notes after them."], "notes_on_the_results": {"doubts": ["Ni(CH3N(CH2)CH2CH2N(CH3)CH3)Cl2 mixes spins (⟨S²⟩ is 1.21 in ωB97M-V, for 0.75), so one determinant describes it poorly, and nothing was projected out.", "The doublet saddle mixes spins (⟨S²⟩ is 1.09 in ωB97M-V, for 0.75), so one determinant describes it poorly, and nothing was projected out.", "A complex mixes spins (⟨S²⟩ is 0.94 in ωB97M-V, for 0.75), so one determinant describes it poorly, and nothing was projected out."]}, "run_times": ["search over shapes, conformers and spins, with the learned potential OrbMol-v2, 2 runs (26 to 27 atoms): 150 to 292 s each on 16 vCPUs (AMD EPYC).", "ωB97X-D3(BJ) relaxations and vibrations, and single points in four functionals, in PySCF, 2 runs (26 to 27 atoms): 5,583 to 6,452 s each on 16 vCPUs (AMD EPYC, Intel Xeon).", "search over shapes, conformers and spins, with the learned potential OrbMol-v2, 2 runs (4 to 5 atoms): 9 to 13 s each on 4 vCPUs (AMD EPYC, Intel Xeon).", "ωB97X-D3(BJ) relaxations and vibrations, and single points in four functionals, in PySCF, 2 runs (4 to 5 atoms): 15 to 17 s each on 4 vCPUs (AMD EPYC).", "search for a reaction's path, with the learned potential OrbMol-v2, 2 runs (31 atoms): 1,981 to 2,572 s each on 16 vCPUs (AMD EPYC).", "ωB97X-D3(BJ) saddle search and vibrations, and single points in four functionals, in PySCF (31 atoms): 8,215 s on 16 vCPUs (AMD EPYC).", "ωB97X-D3(BJ) relaxation of a complex, its vibrations, and single points in four functionals, in PySCF (31 atoms): 7,820 s on 16 vCPUs (AMD EPYC)."]}